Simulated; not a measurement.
{"series": "The cleavage of fcc crystals on (1 1 1), with W on their sites, 1 in 4 cells", "what_changes": "the crystal", "about": "These values are gathered from the members' own records, and the series may have further members that aren't given here. A pair of members is compared in the methods that have both. The methods disagree on it if two put it in opposite orders, each by more than any stated margin, and it's otherwise too close to tell if one is within that margin. Signs are counted likewise. A percentage is null where the mean size is within the margin. Agreement between methods doesn't show that they're right.", "quantities": [{"quantity": "the change in the relaxed work of separation, in eV for each guest", "methods_and_checks": ["The work of separation is the energy to part the crystal at a cut, per unit area, and so is the sum of the two new faces' energies. The rigid one moves the two sides apart with no atom relaxed, and the traction is its slope with the opening. The relaxed work's change for each guest is the guest's energy on the new face less that in the crystal, which is the segregation energy in Rice and Wang's theory of embrittlement. A negative one weakens the crystal. The number of guests is fixed, as in a fast fracture, and every cell is neutral. r²SCAN relaxed a member in VASP 6.6.1 (a patched build), and any other functional is a single point on its structures, strained to its own lattice but for HSE06 and r²SCAN+rVV10. On the cases calculated so far, the main method missed its check against published measurements, most of them taken from abstracts or at second hand: against solutes' measured enthalpies of segregation to elements' surfaces, the sign was right in 63 of 69. The size was off by 85% (0.33 eV) at the median of 30, and typically 1.7 times the measured one, and the order was right in 87% of the pairs whose measurements differ by over 30%."], "members": [{"member": "Al", "r2SCAN": 0.55, "PBEsol": 0.67, "RPBE": 0.58, "r2SCAN+rVV10": 0.61}, {"member": "Cu", "note": "From either of two starts, a single point for PBEsol's value kept under half the moments of the state that it repeats, so it may be another magnetic state's.", "r2SCAN": 0.34, "PBEsol": 0.42, "RPBE": 0.53, "r2SCAN+rVV10": 0.36}, {"member": "Rh", "note": "From either of two starts, a single point for PBEsol's value kept under half the moments of the state that it repeats, so it may be another magnetic state's. From either of two starts, a single point for RPBE's value kept under half the moments of the state that it repeats, so it may be another magnetic state's. r²SCAN gave the host's atoms at the faces moments of up to 0.45 μB, though the crystal isn't a magnet. It tends to overstate metals' magnetism.", "r2SCAN": 0.59, "PBEsol": 0.54, "RPBE": 0.62, "r2SCAN+rVV10": 0.59}, {"member": "Ir", "r2SCAN": 0.45, "PBEsol": 0.44, "RPBE": 0.49, "r2SCAN+rVV10": 0.43}], "agreement": {"margin": 0.03, "all methods": {"on_each_member's_sign": {"agree": 4, "disagree": 0}, "on_each_pair's_order": {"agree": 4, "disagree": 2}}, "PBEsol against r2SCAN": {"on_each_member's_sign": {"agree": 4, "disagree": 0}, "on_each_pair's_order": {"agree": 4, "disagree": 1, "too_close_to_tell": 1}, "mean_difference": 0.035, "mean_absolute_difference_as_percent_of_the_mean_size": 13.5, "mean_absolute_difference_in_changes_between_members_as_percent_of_their_mean_size": 70.6}, "RPBE against r2SCAN": {"on_each_member's_sign": {"agree": 4, "disagree": 0}, "on_each_pair's_order": {"agree": 5, "disagree": 1}, "mean_difference": 0.0725, "mean_absolute_difference_as_percent_of_the_mean_size": 15.0, "mean_absolute_difference_in_changes_between_members_as_percent_of_their_mean_size": 57.6}, "r2SCAN+rVV10 against r2SCAN": {"on_each_member's_sign": {"agree": 4, "disagree": 0}, "on_each_pair's_order": {"agree": 5, "disagree": 0, "too_close_to_tell": 1}, "mean_difference": 0.015, "mean_absolute_difference_as_percent_of_the_mean_size": 5.2, "mean_absolute_difference_in_changes_between_members_as_percent_of_their_mean_size": 30.6}}}, {"quantity": "the change in the peak of the rigid traction, in per cent", "methods_and_checks": ["The work of separation is the energy to part the crystal at a cut, per unit area, and so is the sum of the two new faces' energies. The rigid one moves the two sides apart with no atom relaxed, and the traction is its slope with the opening. The relaxed work's change for each guest is the guest's energy on the new face less that in the crystal, which is the segregation energy in Rice and Wang's theory of embrittlement. A negative one weakens the crystal. The number of guests is fixed, as in a fast fracture, and every cell is neutral. r²SCAN relaxed a member in VASP 6.6.1 (a patched build), and any other functional is a single point on its structures, strained to its own lattice but for HSE06 and r²SCAN+rVV10. On the cases calculated so far, the main method missed its check against published measurements, most of them taken from abstracts or at second hand: against solutes' measured enthalpies of segregation to elements' surfaces, the sign was right in 63 of 69. The size was off by 85% (0.33 eV) at the median of 30, and typically 1.7 times the measured one, and the order was right in 87% of the pairs whose measurements differ by over 30%."], "members": [{"member": "Al", "r2SCAN": 24.4, "PBEsol": 32.0, "RPBE": 30.6, "r2SCAN+rVV10": 24.6}, {"member": "Cu", "note": "From either of two starts, a single point for PBEsol's value kept under half the moments of the state that it repeats, so it may be another magnetic state's.", "r2SCAN": 10.3, "PBEsol": 10.4, "RPBE": 17.1, "r2SCAN+rVV10": 9.7}, {"member": "Rh", "note": "From either of two starts, a single point for PBEsol's value kept under half the moments of the state that it repeats, so it may be another magnetic state's. From either of two starts, a single point for RPBE's value kept under half the moments of the state that it repeats, so it may be another magnetic state's. r²SCAN gave the host's atoms at the faces moments of up to 0.45 μB, though the crystal isn't a magnet. It tends to overstate metals' magnetism.", "r2SCAN": 8.6, "PBEsol": 5.6, "RPBE": 9.7, "r2SCAN+rVV10": 7.8}, {"member": "Ir", "r2SCAN": 5.0, "PBEsol": 3.8, "RPBE": 5.3, "r2SCAN+rVV10": 4.6}], "agreement": {"margin": 1.0, "all methods": {"on_each_member's_sign": {"agree": 4, "disagree": 0}, "on_each_pair's_order": {"agree": 6, "disagree": 0}}, "PBEsol against r2SCAN": {"on_each_member's_sign": {"agree": 4, "disagree": 0}, "on_each_pair's_order": {"agree": 6, "disagree": 0}, "mean_difference": 0.875, "mean_absolute_difference_as_percent_of_the_mean_size": 24.6, "mean_absolute_difference_in_changes_between_members_as_percent_of_their_mean_size": 55.3}, "RPBE against r2SCAN": {"on_each_member's_sign": {"agree": 4, "disagree": 0}, "on_each_pair's_order": {"agree": 6, "disagree": 0}, "mean_difference": 3.6, "mean_absolute_difference_as_percent_of_the_mean_size": 29.8, "mean_absolute_difference_in_changes_between_members_as_percent_of_their_mean_size": 41.1}, "r2SCAN+rVV10 against r2SCAN": {"on_each_member's_sign": {"agree": 4, "disagree": 0}, "on_each_pair's_order": {"agree": 6, "disagree": 0}, "mean_difference": -0.4, "mean_absolute_difference_as_percent_of_the_mean_size": 4.1, "mean_absolute_difference_in_changes_between_members_as_percent_of_their_mean_size": 5.3}}}]}